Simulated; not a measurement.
{"reaction": "Al(CH3)3 + SiH(NH2)3 → AlH(CH3)2 + Si(CH3)(NH2)3", "site": "SiH(NH2)3 stands for a hydride on nitride. The surface is silicon nitride.", "what": "Exchange. It breaks Al–C and Si–H, and makes Al–H and Si–C.", "about": "In area-selective deposition, unwanted growth often starts at a few sites or flaws of the surface that should stay bare. This is one first reaction at such a site, of a precursor, a fragment of one, an inhibitor, a co-reactant or a by-product. The second reactant is a small molecule that stands for one site of a surface, and its other groups only cap the bonds that would go on into the solid. It's free in the gas, so it lacks the solid's stiffness, crowding and neighbouring sites, and a cap that bends round and binds can set a value or a trend. Each molecule is taken as a monomer, though some dimerise, as many of Al's do. The entropies and rates are those of two free molecules, so they don't give a chance of sticking to a surface. The reaction was listed by rule, so the same pair may react faster in another way, and its molecules may never have been made. A complex may be held by a cap, and needn't be the lowest. Formulas show which atoms were joined at the start, and no multiple bonds.", "method": {"program": "PySCF 2.15.1, in Gaussian basis sets with density fitting. Elements beyond Kr have scalar-relativistic core potentials, and lighter ones no relativity.", "search": "The learned potential OrbMol-v2 searched each molecule's shapes, conformers and spins. It sought the path from random guesses with the bonds half made, and by drawing the free molecules together, and followed each saddle down on both sides. Isomers of one complex are taken to interconvert freely.", "structures": "The lowest few forms of each molecule and the lowest path's saddles were relaxed in ωB97X-D3(BJ), in def2-TZVP with def2-SVP on C and H. So were that path's intermediates, and the reactants' complex and the deepest one where the potential binds them by over 34 kJ/mol, in one whole spin. That functional also gave the harmonic vibrations (by finite differences), the dipoles, the Mayer bond orders and the Hirshfeld charges, whose free atoms are spherical, spin-restricted Hartree–Fock ones.", "energies": "Single points on those structures in def2-TZVPD, with no counterpoise correction. ωB97M-V is the main method, and each molecule has the spin that is lowest in it. Open shells are unrestricted, and so is a singlet saddle, pair's complex or molecule with a partly filled d shell, where ωB97X-D3(BJ) finds that lower. Those states were tested for stability only in that functional, from which the others start. The d⁰ molecules of Cr, Ru and Os were tested too, unless a doubt says otherwise, but are taken as open shells only where all four functionals prefer that by 8 kJ/mol or more, since exact exchange favours it. Other singlet molecules are restricted and untested. r²SCAN has no exact exchange, and usually puts barriers too low. Spin–orbit coupling is left out, but for the levels of free O, OH and halogen atoms, which are from separate first-order PBE0 runs in our DFT code.", "CCSD(T)": "On restricted Hartree–Fock orbitals with a frozen core, in def2-TZVPP, plus MP2's change on going to def2-QZVPP. It isn't extrapolated to a complete basis. Transition metals' outer s and p shells, and the d shells of Ga to Br and In to I, are correlated in these valence bases with no counterpoise correction, which overbinds their saddles and complexes (by up to 26 kJ/mol, or 39%, in a few tests in MP2).", "thermal_terms": "Ideal gases at 1 bar, of rigid rotors with unscaled harmonic vibrations, each in one conformer. The entropy of modes under about 100 cm⁻¹ is damped by Grimme's formula. All the methods share these terms.", "rates": "Transition-state theory from the free reactants over each saddle, with Eckart's tunnelling. That is in series with their meeting, as hard spheres 5 Å across, and with the products' parting, by detailed balance with such a meeting (or for a single product, with its falling apart at kT/h). They're forward rates, in the limit of high pressure, with any complex in a steady state. An error of 10 kJ/mol changes one eightfold at 300 °C. The shared entropies' error can be tenfold too, and isn't in the spread."}, "known_errors": ["Against measurements on small molecules, ωB97M-V missed three of our five marks. Its reaction enthalpies are off by 7 kJ/mol on average (8%) in 27 cases with no transition metal, which passed, and by 20 (24%) in 14 with one, which missed. Its 16 rates of abstraction are off threefold on average, which passed. Its 12 other rates are off twentyfold, and their changes between like cases by 106%, which missed. The worst are its only two of transition metals: Ti(NMe2)4 with NH3 is ten million times too slow, for no known reason, and Fe(CO)4 with H2, which changes spin, 20,000 times too fast. Its 20 activation energies are off by 7 kJ/mol (42%), which missed. In that order CCSD(T), which lacks that Ti case, is off by 6%, 16%, elevenfold, eightfold and 21%. Four more cases have no calculated rate. Nearly all the rates are of silanes and germanes, and none is of Mo, W, Ru, Rh or Ir, nor of an exchange between centres, a silylation, an addition to an oxo or a transfer of O.", "In 47 random cases with a rate, most of them small, a separate search from other random starts gave one over ten times higher in 1 (2%), by 300,000 times, and over ten times lower in 2.", "DFT refines only the potential's lowest saddle for a stage, unless that fails. ", "No site's model was checked against a measurement on a surface. So a small difference between two sites may be chance."], "molecules": {"Al(CH3)3": {"spin": "singlet", "reacting_bonds": ["Al–C 1.96 Å, order 1.05"], "dipole_D": 0.01, "symmetry_number": 6}, "SiH(NH2)3": {"spin": "singlet", "reacting_bonds": ["Si–H 1.49 Å, order 0.95"], "charges_e": ["Si +0.42"], "dipole_D": 1.11, "symmetry_number": 1}, "AlH(CH3)2": {"spin": "singlet", "reacting_bonds": ["Al–H 1.59 Å, order 0.94"], "charges_e": ["Al +0.55"], "dipole_D": 0.75, "symmetry_number": 2}, "Si(CH3)(NH2)3": {"spin": "singlet", "reacting_bonds": ["Si–C 1.87 Å, order 1.12"], "charges_e": ["Si +0.45"], "dipole_D": 0.77, "symmetry_number": 1}}, "reaction_enthalpy_at_298_K_kJ_mol": {"ωB97M-V": -5.0, "PW6B95-D3(BJ)": -2.8, "PBE0-D3(BJ)": -4.4, "r²SCAN-D4": -3.6, "CCSD(T)": -4.0, "range": "2.2 kJ/mol, of values near zero", "signs": "agree"}, "of_which_zero_point_kJ_mol": -1.4, "reaction_entropy_at_298_K_J_mol_K": 1.2, "ωB97M-V_reaction_free_energy_at_1_bar_kJ_mol": {"100 °C": -5.7, "200 °C": -6.3, "300 °C": -7.0, "400 °C": -7.8}, "paths": [{"whole_spin": "singlet", "tries": 260, "path": "The lowest found. A lower one may exist.", "stages": [{"imaginary_mode_cm-1": "155i", "enthalpy_over_the_free_reactants_at_298_K_kJ_mol": {"ωB97M-V": 36.1, "PW6B95-D3(BJ)": 27.3, "PBE0-D3(BJ)": 26.0, "r²SCAN-D4": 29.9, "CCSD(T)": 40.3, "range": "14.3 kJ/mol, 45% of their mean size", "signs": "agree"}, "of_which_zero_point_kJ_mol": 14.5, "entropy_at_298_K_J_mol_K": -206.6, "parting": ["Al–C 2.44 Å, order 0.24", "Si–H 1.62 Å, order 0.67"], "forming": ["Al–H 2.14 Å, order 0.24", "Si–C 1.95 Å, order 0.97"], "other_bonds_between_the_two": ["Al–N 1.93 Å, order 0.69", "Al–Si 2.58 Å, order 0.23"], "charge_on_the_first_reactants_atoms_e": 0.04, "structure_Å": "Al 0.00 0.00 0.00; C 1.72 1.72 -0.03; H 2.48 2.22 -0.66; H 1.84 2.07 1.00; H 2.07 0.67 -0.08; C 0.13 -1.64 -1.05; H -0.07 -2.54 -0.44; H 1.14 -1.76 -1.47; H -0.57 -1.65 -1.90; C 0.15 -0.16 1.95; H 1.10 -0.62 2.26; H 0.07 0.81 2.48; H -0.66 -0.80 2.34; N -1.29 1.39 -0.36; H -1.78 1.85 0.40; H -1.94 1.16 -1.10; Si 0.17 2.35 -1.04; H 0.32 0.98 -1.87; N -0.06 3.77 0.00; H -0.52 4.60 -0.34; H 0.63 4.03 0.69; N 0.13 3.17 -2.55; H 0.20 2.68 -3.42; H 0.19 4.17 -2.64"}], "lowest_complexes_found": [{"what": "the products' complex", "enthalpy_over_the_free_reactants_at_298_K_kJ_mol": {"ωB97M-V": -117.3, "PW6B95-D3(BJ)": -115.5, "PBE0-D3(BJ)": -120.9, "r²SCAN-D4": -119.4, "range": "5.4 kJ/mol, 5% of their mean size", "signs": "agree"}, "entropy_at_298_K_J_mol_K": -180.7, "parting": ["Al–C 3.65 Å, order 0.00", "Si–H 3.14 Å, order 0.03"], "forming": ["Al–H 1.62 Å, order 0.89", "Si–C 1.85 Å, order 1.18"], "other_bonds_between_the_two": ["Al–N 2.05 Å, order 0.52"], "charge_on_the_first_reactants_atoms_e": -0.16}, {"what": "the reactants' complex", "enthalpy_over_the_free_reactants_at_298_K_kJ_mol": {"ωB97M-V": -95.6, "PW6B95-D3(BJ)": -95.2, "PBE0-D3(BJ)": -98.2, "r²SCAN-D4": -98.5, "range": "3.3 kJ/mol, 3% of their mean size", "signs": "agree"}, "entropy_at_298_K_J_mol_K": -177.2, "parting": ["Al–C 1.98 Å, order 1.03", "Si–H 1.48 Å, order 0.97"], "forming": ["Al–H 3.59 Å, order 0.00", "Si–C 3.50 Å, order 0.03"], "other_bonds_between_the_two": ["Al–N 2.07 Å, order 0.49"], "charge_on_the_first_reactants_atoms_e": -0.3}]}], "rates": {"°C": [100, 200, 300, 400], "log10_rate_constant_cm3_per_molecule_and_s": {"ωB97M-V": [-22.2, -20.9, -20.1, -19.4], "PW6B95-D3(BJ)": [-21.0, -20.0, -19.3, -18.8], "PBE0-D3(BJ)": [-20.8, -19.8, -19.2, -18.7], "r²SCAN-D4": [-21.3, -20.3, -19.5, -19.0], "CCSD(T)": [-22.8, -21.4, -20.5, -19.8], "range": [2.0, 1.6, 1.3, 1.1]}, "ωB97M-V_log10_chance_per_collision": [-12.8, -11.6, -10.7, -10.1], "ωB97M-V_limited_at_300_°C_by": "a saddle", "ωB97M-V_tunnelling_factor_at_the_highest_saddle": [1.0, 1.0, 1.0, 1.0]}, "doubts": ["Some of these results are doubtful; see the notes after them."], "notes_on_the_results": {"doubts": ["The pair has a bound form at -117 kJ/mol in ωB97M-V, far under both the free reactants and the products. Unless only a cap holds that, the molecule may stay on the site instead, or react in another way.", "The highest saddle is also held by another of the model's groups (Al–N 1.93 Å, order 0.69). Unless that is a neighbouring group of the site itself, a surface may not offer it, so the saddle may lie too low."]}, "run_times": ["search over shapes, conformers and spins, with the learned potential OrbMol-v2, 4 runs (10 to 14 atoms): 15 to 54 s each on 4 vCPUs (AMD EPYC).", "ωB97X-D3(BJ) relaxations and vibrations, and single points in four functionals, in PySCF, 2 runs (10 to 13 atoms): 106 to 320 s each on 4 vCPUs (AMD EPYC).", "ωB97X-D3(BJ) relaxations and vibrations, and single points in four functionals, in PySCF, 2 runs (11 to 14 atoms): 147 to 269 s each on 8 vCPUs (AMD EPYC).", "search for a reaction's path, with the learned potential OrbMol-v2, 2 runs (24 atoms): 481 to 1,185 s each on 16 vCPUs (AMD EPYC, Intel Xeon).", "ωB97X-D3(BJ) saddle search and vibrations, and single points in four functionals, in PySCF (24 atoms): 2,059 s on 8 vCPUs (AMD EPYC).", "ωB97X-D3(BJ) relaxation of a complex, its vibrations, and single points in four functionals, in PySCF, 2 runs (24 atoms): 1,995 to 2,228 s each on 8 vCPUs (AMD EPYC, Intel Xeon).", "CCSD(T) in a triple-zeta basis, and MP2 in that and a quadruple-zeta one, in PySCF (24 atoms): 3,683 s on 32 vCPUs (AMD EPYC).", "CCSD(T) in a triple-zeta basis, and MP2 in that and a quadruple-zeta one, in PySCF, 3 runs (11 to 14 atoms): 273 to 524 s each on 8 vCPUs (AMD EPYC).", "CCSD(T) in a triple-zeta basis, and MP2 in that and a quadruple-zeta one, in PySCF (10 atoms): 158 s on 4 vCPUs (AMD EPYC)."]}